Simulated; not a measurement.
{"reaction": "Si(CH3)3(N(CH3)2) + GeH4 → SiH(CH3)3 + GeH3N(CH3)2", "what": "Exchange of ligands in the gas: N(CH3)2 on Si changes places with H on the Ge of GeH4.", "about": "One reaction of two uncharged molecules in the gas. The first is a precursor for atomic layer or chemical vapour deposition, a fragment of one or the product of its earlier exchanges, and the other a co-reactant, etchant, by-product or radical that it may meet. Such reactions run where doses overlap, and are only analogues of those on a surface. The reaction was listed by rule, so the same pair may react faster in another way, and its molecules may never have been made. Each is taken as a monomer, though some, such as BH3 and many of Al's, dimerise. Formulas show which atoms are joined, and no multiple bonds.", "method": {"program": "PySCF 2.15.1, in Gaussian basis sets with density fitting. Elements beyond Kr have scalar-relativistic core potentials, and lighter ones no relativity.", "search": "The learned potential OrbMol-v2 searched each molecule's shapes, conformers and spins. It sought the path from random guesses with the bonds half made, and by drawing the free molecules together, and followed each saddle down on both sides. Isomers of one complex are taken to interconvert freely.", "structures": "The lowest few forms of each molecule and the lowest path's saddles were relaxed in ωB97X-D3(BJ), in def2-TZVP with def2-SVP on C and H. So were that path's intermediates, and the reactants' complex and the deepest one where the potential binds them by over 34 kJ/mol, in one whole spin. That functional also gave the harmonic vibrations (by finite differences), the dipoles, the Mayer bond orders and the Hirshfeld charges, whose free atoms are spherical, spin-restricted Hartree–Fock ones.", "energies": "Single points on those structures in def2-TZVPD, with no counterpoise correction. ωB97M-V is the main method, and each molecule has the spin that is lowest in it. Open shells are unrestricted, and so is a singlet saddle, pair's complex or molecule with a partly filled d shell, where ωB97X-D3(BJ) finds that lower. Those states were tested for stability only in that functional, from which the others start. The d⁰ molecules of Cr, Ru and Os were tested too, unless a doubt says otherwise, but are taken as open shells only where all four functionals prefer that by 8 kJ/mol or more, since exact exchange favours it. Other singlet molecules are restricted and untested. r²SCAN has no exact exchange, and usually puts barriers too low. Spin–orbit coupling is left out, but for the levels of free O, OH and halogen atoms, which are from separate first-order PBE0 runs in our DFT code.", "CCSD(T)": "On restricted Hartree–Fock orbitals with a frozen core, in def2-TZVPP, plus MP2's change on going to def2-QZVPP. It isn't extrapolated to a complete basis. Transition metals' outer s and p shells, and the d shells of Ga to Br and In to I, are correlated in these valence bases with no counterpoise correction, which overbinds their saddles and complexes (by up to 26 kJ/mol, or 39%, in a few tests in MP2).", "thermal_terms": "Ideal gases at 1 bar, of rigid rotors with unscaled harmonic vibrations, each in one conformer. The entropy of modes under about 100 cm⁻¹ is damped by Grimme's formula. All the methods share these terms.", "rates": "Transition-state theory from the free reactants over each saddle, with Eckart's tunnelling. That is in series with their meeting, as hard spheres 5 Å across, and with the products' parting, by detailed balance with such a meeting (or for a single product, with its falling apart at kT/h). They're forward rates, in the limit of high pressure, with any complex in a steady state. An error of 10 kJ/mol changes one eightfold at 300 °C. The shared entropies' error can be tenfold too, and isn't in the spread."}, "known_errors": ["Against measurements on small molecules, ωB97M-V missed three of our five marks. Its reaction enthalpies are off by 7 kJ/mol on average (8%) in 27 cases with no transition metal, which passed, and by 20 (24%) in 14 with one, which missed. Its 16 rates of abstraction are off threefold on average, which passed. Its 12 other rates are off twentyfold, and their changes between like cases by 106%, which missed. The worst are its only two of transition metals: Ti(NMe2)4 with NH3 is ten million times too slow, for no known reason, and Fe(CO)4 with H2, which changes spin, 20,000 times too fast. Its 20 activation energies are off by 7 kJ/mol (42%), which missed. In that order CCSD(T), which lacks that Ti case, is off by 6%, 16%, elevenfold, eightfold and 21%. Four more cases have no calculated rate. Nearly all the rates are of silanes and germanes, and none is of Mo, W, Ru, Rh or Ir, nor of an exchange between centres, a silylation, an addition to an oxo or a transfer of O.", "In 47 random cases with a rate, most of them small, a separate search from other random starts gave one over ten times higher in 1 (2%), by 300,000 times, and over ten times lower in 2.", "DFT refines only the potential's lowest saddle for a stage, unless that fails. "], "molecules": {"Si(CH3)3(N(CH3)2)": {"spin": "singlet", "reacting_bonds": ["Si–N 1.74 Å, order 1.07"], "charges_e": ["Si +0.41"], "dipole_D": 0.31, "symmetry_number": 1}, "GeH4": {"spin": "singlet", "reacting_bonds": ["Ge–H 1.53 Å, order 0.96"], "charges_e": ["Ge +0.24"], "dipole_D": 0.0, "symmetry_number": 12}, "SiH(CH3)3": {"spin": "singlet", "reacting_bonds": ["Si–H 1.49 Å, order 0.94"], "charges_e": ["Si +0.36"], "dipole_D": 0.64, "symmetry_number": 3}, "GeH3N(CH3)2": {"spin": "singlet", "reacting_bonds": ["Ge–N 1.84 Å, order 1.00"], "charges_e": ["Ge +0.33"], "dipole_D": 0.6, "symmetry_number": 1}}, "reaction_enthalpy_at_298_K_kJ_mol": {"ωB97M-V": 60.0, "PW6B95-D3(BJ)": 57.2, "PBE0-D3(BJ)": 57.2, "r²SCAN-D4": 58.2, "CCSD(T)": 55.1, "range": "4.9 kJ/mol, 9% of their mean size", "signs": "agree"}, "of_which_zero_point_kJ_mol": 3.2, "reaction_entropy_at_298_K_J_mol_K": 19.0, "ωB97M-V_reaction_free_energy_at_1_bar_kJ_mol": {"100 °C": 52.5, "200 °C": 50.0, "300 °C": 47.4, "400 °C": 44.7}, "paths": [{"whole_spin": "singlet", "tries": 128, "path": "The lowest found. A lower one may exist.", "stages": [{"saddle_between": "the reactants' complex and the products' complex, by descents in DFT", "imaginary_mode_cm-1": "134i", "enthalpy_over_the_free_reactants_at_298_K_kJ_mol": {"ωB97M-V": 164.9, "PW6B95-D3(BJ)": 159.7, "PBE0-D3(BJ)": 156.0, "r²SCAN-D4": 158.3, "range": "8.9 kJ/mol, 6% of their mean size", "signs": "agree"}, "of_which_zero_point_kJ_mol": 11.0, "entropy_at_298_K_J_mol_K": -179.1, "parting": ["Si–N 1.98 Å, order 0.63", "Ge–H 1.97 Å, order 0.29"], "forming": ["Si–H 1.68 Å, order 0.59", "Ge–N 1.96 Å, order 0.69"], "other_bonds_between_the_two": ["Si–Ge 2.97 Å, order 0.13"], "charge_on_the_first_reactants_atoms_e": 0.04, "structure_Å": "C 0.00 0.00 0.00; H 0.36 0.73 0.74; H 0.61 0.08 -0.91; H 0.12 -1.01 0.42; N -1.42 0.28 -0.31; C -1.92 -0.70 -1.29; H -1.93 -1.71 -0.85; H -2.95 -0.44 -1.57; H -1.30 -0.70 -2.19; Si -1.58 2.21 -0.70; C -3.37 2.75 -0.90; H -3.47 3.41 -1.77; H -4.03 1.88 -1.09; H -3.75 3.27 -0.01; C -0.30 3.56 -0.33; H 0.66 3.10 -0.02; H -0.08 4.19 -1.21; H -0.63 4.19 0.50; C -1.11 1.93 -2.56; H -1.84 1.31 -3.11; H -1.10 2.92 -3.04; H -0.11 1.49 -2.71; Ge -2.38 0.27 1.40; H -3.77 0.89 1.36; H -1.54 0.48 2.67; H -2.62 -1.29 1.37; H -1.73 2.08 0.96"}]}], "rates": {"°C": [100, 200, 300, 400], "log10_rate_constant_cm3_per_molecule_and_s": {"ωB97M-V": [-38.8, -33.7, -30.4, -28.0], "PW6B95-D3(BJ)": [-38.1, -33.2, -29.9, -27.6], "PBE0-D3(BJ)": [-37.6, -32.7, -29.6, -27.3], "r²SCAN-D4": [-37.9, -33.0, -29.8, -27.5], "range": [1.2, 1.0, 0.8, 0.7]}, "ωB97M-V_log10_chance_per_collision": [-29.3, -24.3, -21.0, -18.6], "ωB97M-V_limited_at_300_°C_by": "a saddle", "ωB97M-V_tunnelling_factor_at_the_highest_saddle": [1.0, 1.0, 1.0, 1.0]}, "run_times": ["search over shapes, conformers and spins, with the learned potential OrbMol-v2, 4 runs (5 to 22 atoms): 10 to 74 s each on 4 vCPUs (AMD EPYC, Intel Xeon).", "ωB97X-D3(BJ) relaxations and vibrations, and single points in four functionals, in PySCF, 2 runs (13 to 22 atoms): 267 to 660 s each on 8 vCPUs (AMD EPYC, Intel Xeon).", "ωB97X-D3(BJ) relaxations and vibrations, and single points in four functionals, in PySCF, 2 runs (5 to 14 atoms): 24 to 213 s each on 4 vCPUs (AMD EPYC).", "search for a reaction's path, with the learned potential OrbMol-v2, 2 runs (27 atoms): 1,093 to 1,160 s each on 16 vCPUs (AMD EPYC).", "ωB97X-D3(BJ) saddle search and vibrations, and single points in four functionals, in PySCF (27 atoms): 8,336 s on 8 vCPUs (AMD EPYC).", "CCSD(T) in a triple-zeta basis, and MP2 in that and a quadruple-zeta one, in PySCF (22 atoms): 2,165 s on 32 vCPUs (AMD EPYC).", "CCSD(T) in a triple-zeta basis, and MP2 in that and a quadruple-zeta one, in PySCF (5 atoms): 44 s on 4 vCPUs (AMD EPYC).", "CCSD(T) in a triple-zeta basis, and MP2 in that and a quadruple-zeta one, in PySCF, 2 runs (13 to 14 atoms): 365 to 525 s each on 8 vCPUs (AMD EPYC, Intel Xeon)."]}